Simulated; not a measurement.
{"property": "binding of a point defect to a dislocation", "host": "W", "host_structure": "bcc", "dislocation": "1/2⟨111⟩ 71° mixed dislocation", "burgers_vector": "1/2⟨111⟩, 2.73 Å long", "line": "⟨111⟩", "glide_plane": "{110}", "defect": "P in place of W", "series": ["Substitutes for W, and its vacancy, at the 1/2⟨111⟩ 71° mixed dislocation in W, by defect", "P in place of W at the dislocations of W, by dislocation", "Substitutional P at the 1/2⟨111⟩ 71° mixed dislocation in bcc elements, by host"], "definition": "The defect's energy in the perfect crystal less that at its best place found at the core, each over the same cell without it, so that a positive value means attraction. The defect is defined by the atoms added and removed, and may take any shape.", "cell": "A periodic cell of 609 atoms, 8.2 Å long along the line, has two straight dislocations of opposite sign. Each lies 22 Å from the nearest other, and the cell was strained to cancel its mean normal stresses across the line, which leaves shear stresses of up to 0.9 GPa. One dislocation takes the defect.", "method": "Plane-wave PAW DFT in our DFT code, at 0 K, with no vibrations or spin–orbit coupling. Every run has a cutoff of 330 eV (the middle of its fade, and below the program's default for many elements), with our DFT code's larger frozen core for W, and Gaussian smearing of 0.25 eV. PBEsol relaxed the structures, at its own lattice. The values in r²SCAN and RPBE are single points on those, scaled to each one's own volume. Each supercell's energy follows our DFT code's search for lower electronic states, magnetic ones included. The reference is a perfect supercell of 216 atoms with the same length along the line. Forces are under 0.02 eV/Å, with the atoms over 11 Å across the line from the defect held, on a 1×1×2 k-mesh that is shifted by a quarter step. Half-shifted meshes of 2×2×8 and 3×3×8 in the two cells, run from the same moments with no new search, change PBEsol's binding by -0.04 eV, which is added to each method's value. They also decide between places within 0.08 eV.", "search": "At the core the learned potential PET-MAD made 31 relaxations, from unlike sites and from random leaps. DFT relaxed 5 structures: the lowest of those and some sites picked for their strain or bonding. The perfect crystal was searched likewise, with 2 in DFT.", "known_errors": "This kind of calculation narrowly missed its check against measurements. r²SCAN gave 9 of 13 bindings within a factor of 1.5 (median error 18%), while H in Al, N in Fe, O in Ta and Ag in Al were 36 to 70% too weak. Differences between like cases had 13 of 16 signs right, but a median error of 53%, where 50% was allowed. That covers only the hosts Al, Fe, Ni, Cu, Ag, Ta and W. In a test with embedded-atom potentials, this cell bound a vacancy 9% more strongly in W and 9% more strongly in Fe than a cell over twice as wide. In 5 DFT repeats, a line at least half as long again changed the binding by 0.015 eV (3%) on average. In 11 random cases, a search twice as wide and from another seed changed none by over 0.03 eV (3%). On nine bindings in Al, Cu, Mo and W, eight of them in smaller cells, r²SCAN in VASP differed by 0.012 eV (2%) on average, and by at most 0.035 eV (9%). On 27 in Al, Nb and Ta it differed by 0.029 eV (4%) on average, and most for Fe, whose moments differed too: by 0.12 eV (14%) in Ta, and by 0.23 eV in Nb, where our DFT code found no binding. In 58 tests of r²SCAN, PBEsol and RPBE on small cells, these settings gave forces within 0.5% of those at 600 eV with the default cores.", "binding_energy_eV": {"PBEsol": 1.98, "r²SCAN": 2.2, "RPBE": 1.94}, "agreement": "All find attraction. They span 0.26 eV, or 13% of their mean size.", "by_place": {"about": "PBEsol's binding at each unlike place that it relaxed, on the relaxations' mesh, plus the finer meshes' change of the best place's binding. So the other rows can be 0.1 eV off.", "columns": ["x from the core's middle (Å)", "y", "the clean site's volume (% over the crystal's)", "nearest atoms", "binding (eV)"], "rows": [[-1.2, -0.5, -3.1, "9 W at 2.38–2.88 Å", 1.98], [1.2, -0.5, -2.9, "9 W at 2.38–2.88 Å", 1.97], [-2.0, 1.8, 13.0, "10 W at 2.54–3.15 Å", 1.02], [0.0, -2.7, -5.1, "14 W at 2.54–3.14 Å", 0.68], [-16.2, 0.2, -0.1, "14 W at 2.69–3.18 Å", 0.06, "between the dislocations"]]}, "structures_in_PBEsol": {"about": "Of the main states. Atoms are given in Å from the guest, with z along the line, and at the core y normal to {110}. The crystal's nearest neighbours are 2.73 Å apart. A Löwdin charge depends on its basis, and suits only a comparison of the two places.", "clean_core": {"atoms_unlike_the_crystal's_by_common_neighbour_analysis_in_2.73_ang_of_line": {"other": 4}}, "at_the_core": {"ang_from_the_core's_middle": 1.3, "side": "the extra half-plane's (compressed)", "clean_site's_Voronoi_volume_percent_over_the_crystal's": -3.1, "nearest_atoms": "9 W at 2.38–2.88 Å", "ang_off_its_site": 0.1, "host_atoms_that_moved_over_0.3_bonds": 0, "Lowdin_charge_e": -0.04, "moment_added_to_the_cell_muB": 0.0, "atoms": ["P 0.00 0.00 0.00", "W 2.18 0.09 0.94", "W -2.27 0.20 -0.72", "W 1.16 -2.21 -0.82", "W -0.01 0.00 -2.67", "W -0.36 2.33 1.27", "W -1.27 -2.13 1.03", "W -0.37 2.37 -1.42", "W -0.01 0.01 2.81", "W 2.28 0.07 -1.75", "W -1.29 -2.18 -1.70", "W -2.36 0.18 2.00", "W 1.17 -2.23 1.91", "W 2.86 2.44 -0.21", "W -3.16 2.52 0.32"]}, "in_the_perfect_crystal": {"nearest_atoms": "14 W at 2.71–3.17 Å", "ang_off_its_site": 0.01, "host_atoms_that_moved_over_0.3_bonds": 0, "Lowdin_charge_e": -0.11, "moment_added_to_the_cell_muB": 0.0, "atoms": ["P 0.00 0.00 0.00", "W 2.55 0.00 0.90", "W -1.28 -2.21 0.90", "W -2.55 0.00 -0.91", "W -1.28 2.21 0.90", "W 1.28 2.21 -0.91", "W 1.28 -2.21 -0.91", "W 0.00 0.00 2.72", "W 0.00 0.00 -2.74", "W 1.29 2.23 1.83", "W -2.58 0.00 1.83", "W 1.29 -2.24 1.83", "W -1.29 2.23 -1.84", "W -1.29 -2.23 -1.84", "W 2.58 0.00 -1.84"]}}, "run_times": ["PBEsol relaxation of the host alone in the dipole's cell, with a search for lower electronic states, in our DFT code (609 atoms): 134 s on one H200.", "a search of a defect's sites and shapes, with the learned potential PET-MAD, 2 runs (216 to 609 atoms): 82 to 249 s each on 16 vCPUs (AMD EPYC).", "PBEsol relaxation of the defect in the dipole's cell, with a search for lower electronic states, in our DFT code, 5 runs (609 atoms): 120 to 128 s each on one H100.", "PBEsol single point of the host alone in the dipole's cell, on a finer mesh, in our DFT code (609 atoms): 82 s on one H100.", "PBEsol single point of the defect in the dipole's cell, on a finer mesh, in our DFT code, 2 runs (609 atoms): 86 to 87 s each on one H100.", "r²SCAN single point of the defect in the dipole's cell, with a search for lower electronic states, in our DFT code (609 atoms): 185 s on one H100.", "r²SCAN single point of the host alone in the dipole's cell, with a search for lower electronic states, in our DFT code (609 atoms): 190 s on one H200.", "RPBE single point of the defect in the dipole's cell, with a search for lower electronic states, in our DFT code (609 atoms): 103 s on one H100.", "RPBE single point of the host alone in the dipole's cell, with a search for lower electronic states, in our DFT code (609 atoms): 99 s on one H100.", "PBEsol relaxation of the host alone in the perfect supercell, with a search for lower electronic states, in our DFT code (216 atoms): 1,036 s on 8 vCPUs (AMD EPYC).", "PBEsol relaxation of the defect in the perfect supercell, with a search for lower electronic states, in our DFT code, 2 runs (216 atoms): 1,435 to 1,462 s each on 8 vCPUs (Intel Xeon).", "PBEsol single point of the host alone in the perfect supercell, on a finer mesh, in our DFT code (216 atoms): 25 s on one H200.", "PBEsol single point of the defect in the perfect supercell, on a finer mesh, in our DFT code (216 atoms): 23 s on one H100.", "r²SCAN single point of the defect in the perfect supercell, with a search for lower electronic states, in our DFT code (216 atoms): 1,418 s on 8 vCPUs (AMD EPYC).", "r²SCAN single point of the host alone in the perfect supercell, with a search for lower electronic states, in our DFT code (216 atoms): 1,299 s on 8 vCPUs (AMD EPYC).", "RPBE single point of the defect in the perfect supercell, with a search for lower electronic states, in our DFT code (216 atoms): 1,084 s on 8 vCPUs (Intel Xeon).", "RPBE single point of the host alone in the perfect supercell, with a search for lower electronic states, in our DFT code (216 atoms): 767 s on 8 vCPUs (AMD EPYC)."]}